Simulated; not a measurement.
{"formula": "RbAtF2", "space_group": "R-3m", "property": "elastic stiffness", "method": {"name": "r²SCAN, from the stresses under small strains with the atoms relaxed, at 0 K", "program": "dft", "known_error": "In our tests of r²SCAN on semiconductors and insulators without moments, the bulk modulus was typically 6% from the measured one (167 crystals), and the shear modulus 4%, mostly too high (57)."}, "notes": ["The values leave out spin–orbit coupling.", "The remaining notes are on the crystal's structure and ground state.", "Nearly all the compounds of At from which the hull is built are copies of like elements' compounds, so a missing competing phase is likelier than usual.", "Spin–orbit coupling, left out unless a result names it, is strong in At. In our r²SCAN tests it raised four astatides' formation energies by 0.2 eV per At atom, lowered KAtF₄'s by as much, and narrowed the astatides' gaps by up to 0.9 eV.", "The gap of a halide in r²SCAN is typically 25 to 35% too narrow, by our tests.", "With spin–orbit coupling a gap in r²SCAN is usually too narrow, so it needn't be nearer the real one than the gap without."], "caution": "Some of these results are doubtful; see the notes after them.", "structure": {"cell": {"a": 4.621, "c": 19.314}, "sites": [["Rb", "3a", 0, 0, 0], ["At", "3b", 0, 0, 0.5], ["F", "6c", 0, 0, 0.3864]], "relaxed_in": "r²SCAN", "starting_structure": "a guess, made by putting other elements into another crystal's structure, with its cell estimated from like compounds, by learned potentials and a fit to DFT's volumes"}, "values": {"bulk_modulus_GPa": null, "shear_modulus_GPa": null, "young_modulus_GPa": null, "poisson_ratio": null, "elastically_stable": null, "elastic_constants_GPa": null, "density_g_per_cm3": 4.65}, "ground_state": {"method": "r²SCAN", "program": "dft", "energy_above_hull_meV_per_atom": 64, "magnetic_order": "none"}, "notes_on_the_results": {"notes": ["Two cells with opposite strains lie on average 0.05 meV per atom lower than they would if their stress were linear in the strain, so the stresses give no reliable elastic constants. That happens where the structure is a shallow saddle at 0 K, so that a small strain of either sign tips its atoms off their places.", "A linear fit to the stresses all the same gives, in GPa, C₁₁ = 23.7, C₁₂ = 11.3, C₁₃ = 13.0, C₃₃ = 23.3, C₄₄ = −3.3, C₁₄ = 0.2 (atoms relaxed under strains of about 1%, x along a and y in the plane of a and b). By those the crystal would be mechanically unstable, but such a fit can't show that it is. These numbers may be far off, and don't count as results."]}, "run_times": {"this_property": ["r²SCAN relaxation in a fixed cell for the elastic constants, 5 runs (4 atoms, 196 k-points): from 4 s (1 step) to 14 s (4 steps) on 4 vCPUs (AMD EPYC), summing to 51 s."]}}